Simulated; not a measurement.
{"material": "amorphous Al₅₀Si₂₅Y₂₅ oxide", "family": "silicate, aluminate and oxynitride glasses", "design": {"Al": 50, "Mg": 0, "Sr": 0, "La": 0, "Y": 25, "Sc": 0, "Ta": 0, "Ti": 0, "nitrogen": 0}, "nominal_atomic_percent": {"Al": 19.05, "Si": 9.52, "Y": 9.52, "O": 61.91}, "method": "One small cell of this glass, which a learned potential quenched from the melt. r²SCAN in the DFT code relaxed the atoms without spin, in a cell whose volume the potential had set, and HSE06 was run on the result. A gap lies between a cell's highest filled and lowest empty levels at Γ, so tail and defect states count. The formation energy is from the elements' crystals and O₂ and N₂ molecules, with no correction. The quench is many orders of magnitude faster than any real melt's, and the glass has no hydrogen or pores, so a deposited film may be denser or lighter. This composition may crystallise or unmix when it is really melted.", "check_against_measurements": "None of these values has been checked against measurements.", "atoms_in_the_cell": {"Al": 14, "O": 47, "Si": 7, "Y": 8}, "shows_crystalline_order": false, "formation_energy_ev_per_atom": -3.28, "r2scan_gap_ev": 4.577, "hse06_gap_ev": 5.635, "relaxation": {"converged": true, "steps": 5, "energy_change_ev": -0.065, "largest_force_left_ev_per_angstrom": 0.062}, "structure_from_the_learned_potential": {"cubic_cell_side_angstrom": 9.939, "positions_angstrom": {"Al": [[6.418, 4.151, 5.768], [1.739, 2.615, 3.947], [2.984, 1.7, 9.029], [0.982, 9.151, 8.491], [6.709, 4.258, 8.793], [4.0, 4.656, 7.805], [7.354, 9.286, 2.061], [8.481, 4.615, 2.175], [5.027, 1.658, 4.769], [3.655, 7.499, 8.942], [0.645, 9.612, 2.793], [3.665, 5.97, 5.014], [7.214, 2.138, 0.865], [2.254, 8.131, 1.18]], "O": [[5.031, 2.675, 3.078], [4.432, 5.162, 2.058], [0.739, 3.873, 0.02], [8.298, 1.044, 9.806], [5.63, 4.064, 7.356], [6.619, 2.507, 5.133], [7.804, 5.153, 5.97], [5.148, 9.912, 4.023], [3.975, 5.776, 9.208], [1.413, 9.044, 6.74], [6.41, 0.788, 1.674], [9.675, 5.345, 3.269], [6.619, 8.09, 5.555], [2.003, 7.942, 9.258], [8.494, 2.834, 1.944], [8.344, 3.639, 8.707], [9.797, 5.669, 8.041], [0.946, 8.831, 4.328], [3.253, 5.592, 6.612], [9.442, 7.386, 5.912], [3.168, 3.319, 8.486], [0.428, 3.121, 5.032], [3.149, 1.719, 4.558], [2.691, 9.232, 2.615], [9.152, 8.823, 8.434], [4.423, 0.689, 9.058], [8.718, 5.445, 0.665], [1.817, 6.423, 1.738], [1.987, 5.961, 4.419], [0.821, 1.447, 2.988], [6.108, 3.324, 0.218], [1.441, 0.898, 8.804], [4.4, 8.38, 7.636], [9.093, 0.207, 5.766], [4.731, 0.731, 6.411], [2.805, 2.048, 0.845], [4.137, 8.042, 0.67], [4.261, 7.56, 4.551], [1.949, 3.985, 2.778], [8.738, 9.816, 2.931], [6.689, 9.584, 8.104], [6.672, 6.037, 8.887], [7.409, 8.513, 0.473], [5.06, 4.807, 4.631], [6.367, 8.003, 2.828], [0.747, 9.272, 1.072], [6.836, 4.884, 2.715]], "Si": [[5.089, 9.854, 7.771], [5.705, 8.341, 4.297], [9.429, 4.723, 9.299], [5.351, 4.27, 3.04], [0.099, 8.86, 5.73], [7.908, 9.512, 9.208], [1.341, 5.515, 3.003]], "Y": [[8.7, 1.717, 4.353], [4.237, 0.672, 1.806], [0.431, 1.75, 0.727], [5.901, 6.599, 0.954], [2.861, 4.345, 0.66], [2.988, 9.406, 5.056], [7.663, 7.12, 7.169], [0.099, 5.216, 5.874]]}}, "structure_relaxed_by_dft": {"cubic_cell_side_angstrom": 9.939, "positions_angstrom": {"Al": [[6.406, 4.136, 5.778], [1.736, 2.617, 3.953], [2.967, 1.714, 9.018], [0.978, 9.149, 8.494], [6.707, 4.237, 8.787], [3.998, 4.654, 7.801], [7.379, 9.287, 2.05], [8.495, 4.617, 2.183], [5.032, 1.646, 4.802], [3.655, 7.48, 8.927], [0.668, 9.614, 2.778], [3.676, 5.973, 5.006], [7.211, 2.147, 0.874], [2.271, 8.131, 1.175]], "O": [[5.039, 2.674, 3.076], [4.472, 5.152, 2.032], [0.705, 3.911, 0.062], [8.293, 1.045, 9.819], [5.613, 4.045, 7.357], [6.611, 2.501, 5.142], [7.794, 5.136, 5.989], [5.17, 9.911, 4.033], [3.987, 5.757, 9.212], [1.4, 9.048, 6.73], [6.417, 0.781, 1.672], [9.695, 5.334, 3.273], [6.603, 8.075, 5.554], [2.005, 7.932, 9.251], [8.495, 2.833, 1.954], [8.345, 3.641, 8.709], [9.782, 5.692, 8.066], [0.948, 8.822, 4.315], [3.296, 5.644, 6.622], [9.444, 7.372, 5.902], [3.126, 3.339, 8.478], [0.431, 3.128, 5.038], [3.158, 1.71, 4.553], [2.703, 9.257, 2.613], [9.14, 8.837, 8.418], [4.399, 0.697, 9.068], [8.637, 5.448, 0.665], [1.831, 6.422, 1.759], [1.99, 5.943, 4.438], [0.827, 1.447, 2.996], [6.105, 3.322, 0.219], [1.435, 0.894, 8.802], [4.383, 8.398, 7.638], [9.07, 0.179, 5.737], [4.721, 0.755, 6.434], [2.787, 2.07, 0.839], [4.139, 8.013, 0.66], [4.268, 7.56, 4.51], [1.972, 3.984, 2.788], [8.767, 9.828, 2.902], [6.673, 9.588, 8.118], [6.656, 6.022, 8.86], [7.427, 8.512, 0.46], [5.043, 4.783, 4.631], [6.398, 8.002, 2.826], [0.775, 9.278, 1.059], [6.856, 4.861, 2.757]], "Si": [[5.073, 9.865, 7.785], [5.72, 8.336, 4.285], [9.395, 4.741, 9.314], [5.365, 4.265, 3.035], [0.1, 8.85, 5.715], [7.906, 9.529, 9.202], [1.351, 5.507, 3.013]], "Y": [[8.713, 1.708, 4.338], [4.242, 0.731, 1.826], [0.419, 1.755, 0.726], [5.932, 6.589, 0.924], [2.84, 4.356, 0.655], [2.982, 9.396, 5.028], [7.673, 7.124, 7.174], [0.081, 5.198, 5.902]]}}, "run_times": ["a learned potential's quench at 7 K/ps in LAMMPS, 4 melts to a run, 4 runs (399 atoms): 3,220 to 3,282 s each on 4 vCPUs (AMD EPYC).", "a learned potential's quench of 6 small cells in LAMMPS (79 atoms): 256 s on 4 vCPUs (AMD EPYC).", "r²SCAN relaxation, 6 runs (76 to 81 atoms): 17 to 23 s each on 16 vCPUs (AMD EPYC).", "r²SCAN single point, 6 runs (76 to 81 atoms): 6 to 8 s each on 16 vCPUs (AMD EPYC).", "HSE06 single point, 6 runs (76 to 81 atoms): 11 to 29 s each on 16 vCPUs (AMD EPYC)."]}